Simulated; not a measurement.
{"property": "cleavage with guests", "host": "TaN", "host_structure": "WC-type", "plane": "(1 0 -1 0)", "guest": "Cl on N sites", "coverage": "2.95 per nm², which is 1 in 4 of the plane's own cells", "series": ["The cleavage of WC-type TaN on (1 0 -1 0), with guests on N sites, 1 in 4 cells", "The cleavage of WC-type TaN on (1 0 -1 0), with Cl on N sites"], "definition": "The guests lie in an ordered sheet at the cut. The work of separation is the energy to part the crystal at a cut, per unit area, and so is the sum of the two new faces' energies. The rigid one moves the two sides apart with no atom relaxed, and the traction is its slope with the opening. The relaxed work's change for each guest is the guest's energy on the new face less that in the crystal, which is the segregation energy in Rice and Wang's theory of embrittlement. A negative one weakens the crystal. The number of guests is fixed, as in a fast fracture, and every cell is neutral. The relaxed work takes them from their lowest form in the crystal to their lowest on a face, and the rigid one parts the crystal as it has relaxed around them. The rigid values are those of one cut. The cut one layer further along, or one that leaves the guests on the other half, can be weaker. Other defects of the same atoms in the crystal, such as an interstitial guest beside a vacancy, weren't searched, and may be lower. The z axis is the plane's normal, so a slab's upper face is (1 0 -1 0).", "method": "r²SCAN in VASP 6.6.1 (a patched build), on 40 sites that are 12.7 Å thick, in a cell of 5.87 × 6.47 Å at 63°, with about 12.5 Å of vacuum once they're apart. The learned potential PET-MAD ranked the plane's cuts, of which r²SCAN's lowest was taken, and searched the clean faces for a reconstruction in this cell. It then relaxed the guest from the faces' outermost N sites, and from each sort of N site in the crystal, in 35 relaxations. r²SCAN relaxed the lowest forms, and every value and structure here is DFT's. In the crystal the plane's lattice and the cell's lean were held, and its height relaxed on the coarser mesh, so the traction at no opening isn't quite zero. The guest was given no moment of its own in its relaxations. In the guest's relaxations, the host's own atoms were given moments only on a face whose clean form has some. Proposed forms in which a layer peels off were left out, since in a metastable crystal they begin another phase. So were clean faces on which the search's heat or hard shakes had put an atom on another element's site, or sunk one metal below another, which takes diffusion. The slab's middle, with 8 of its atoms, was held as in the crystal. The rest was relaxed on 16 k-points, and the energy is on 48 k-points, with Methfessel–Paxton smearing of 0.2 eV and, where its faces differ, a dipole correction. A relaxation had that only if the slab has a gap and its two vacuum levels differ by over 1 eV. The closed cell has the same points in the plane, and its cut was opened by lengthening its third vector, with fewer points along that as it opens, which can move the curve's tail by up to 3% of the work. All values are from plane waves to 600 eV and the PAW datasets Ta_sv_GW, N_GW_new and Cl_h. Stresses were corrected for the basis's Pulay stress. Moments, parallel on each face, were tried on any d elements among the atoms that lose bonds, and then also on any C or N that loses about three or more. A magnetic state is given if it's over 4 meV lower, so where moments are just setting in, a traction can be too high by a few per cent of the peak. PBEsol, RPBE and r²SCAN+rVV10 repeated the key energies, and the traction at r²SCAN's peak, as single points on its structures, strained to their own lattices, but for r²SCAN+rVV10, which is on r²SCAN's. The other functionals had the starting moments of r²SCAN's magnetic states, and tried no others. Bader's charges are from critic2. Neighbours are listed out to 2.72 Å, or to 1.22 times the nearest one's distance if that is more, and gaps are those on the k-mesh. There is no spin–orbit coupling, zero-point motion or temperature.", "known_errors": "Values of this sort haven't been checked against measurements. In a few tests, a finer k-mesh, a thicker slab or single points in a second code, our DFT code, moved a guest's change in the relaxed work by about 0.01 eV, or under 1% of its cell's work. A harder search of 9 random cases moved none by over 0.01 eV. Those forms are included, but a face, or a guest on a site, may have a lower one too. The changes in the rigid work and the traction depend far more on the guest's form, and on how it lies to the cut: with N in AlN, two equally low forms give the first as 0.0 and −1.0 eV. ", "doubts": ["Some of these results are doubtful; see the notes after them."], "change_in_the_relaxed_work_eV_per_guest": {"r2SCAN": -5.71, "PBEsol": -5.21, "RPBE": -5.38, "r2SCAN+rVV10": -5.71}, "agreement_on_that_change": "The methods agree on the sign. They span 0.5 eV, or 9% of their mean size.", "change_in_the_relaxed_work_percent": {"r2SCAN": -64.7, "PBEsol": -59.2, "RPBE": -85.6, "r2SCAN+rVV10": -54.7}, "change_in_the_rigid_work_eV_per_guest": {"r2SCAN": -5.17, "PBEsol": -4.71, "RPBE": -4.77, "r2SCAN+rVV10": -5.18}, "change_in_the_peak_traction_percent": {"r2SCAN": -20.1, "PBEsol": -19.7, "RPBE": -22.2, "r2SCAN+rVV10": -19.6}, "agreement_on_the_traction's_change": "The methods agree on the sign. They span 2.6 percentage points, or 13% of their mean size.", "relaxed_work_of_separation_J_per_m2": {"with_guests": {"r2SCAN": 1.47, "PBEsol": 1.715, "RPBE": 0.42, "r2SCAN+rVV10": 2.24}, "clean": {"r2SCAN": 4.17, "PBEsol": 4.2, "RPBE": 2.92, "r2SCAN+rVV10": 4.94}}, "peak_traction_GPa": {"with_guests": {"r2SCAN": 50.3, "PBEsol": 50.5, "RPBE": 43.0, "r2SCAN+rVV10": 52.3}, "clean": {"r2SCAN": 62.9, "PBEsol": 63.0, "RPBE": 55.3, "r2SCAN+rVV10": 65.0}}, "cut": {"bonds_broken_in_the_cell": "8 Ta–N of 2.23 Å", "outermost_atoms": "4 N on the upper face and 4 Ta on the lower", "gap_between_its_atomic_planes_ang": 1.7}, "perfect_crystal_r2SCAN": {"space_group": "P-6m2 (187)", "conventional_cell_to_which_the_indices_refer": {"a_ang": 2.936, "c_ang": 2.885, "gamma": 120.0}, "atoms": [{"element": "Ta", "neighbours_ang": "6 N at 2.226", "bader_charge_e": 1.64}, {"element": "N", "neighbours_ang": "6 Ta at 2.226", "bader_charge_e": -1.64}]}, "guest_in_the_crystal_r2SCAN": {"distance_from_the_cut's_middle_ang": 0.86, "neighbours_ang": "6 Ta at 2.337", "bader_charge_e": -1.05, "expansion_along_the_normal_ang": 0.14, "starts_on_the_coarser_mesh": [{"start": "one of the search's", "ended": "as the one given"}], "structure": {"cell_ang": [[0.0, -5.872, 0.0], [5.769, -2.936, 0.0], [0.0, -1.468, 12.851]], "atoms_ang": ["Ta -0.009 -1.468 0.859", "N -1.442 0.004 1.748", "Ta -0.001 -2.931 3.455", "N -1.442 -1.468 4.301", "Ta 0.000 -4.406 5.996", "N -1.442 -2.936 6.845", "Ta -0.003 -5.871 8.547", "N -1.442 -4.391 9.401", "Ta 0.049 -7.402 11.075", "Ta 2.828 -1.468 0.963", "N 1.442 0.000 1.747", "Ta 2.886 -2.941 3.455", "N 1.442 -1.468 4.301", "Ta 2.884 -4.402 5.998", "N 1.446 -2.936 6.849", "Ta 2.886 -5.871 8.526", "N 1.442 -4.404 9.383", "Ta 2.836 -7.277 11.075", "N 1.438 -5.872 11.992", "Ta 5.826 -1.468 0.963", "N 4.327 -0.005 1.748", "Ta 5.768 -2.941 3.455", "N 4.327 -1.468 4.304", "Ta 5.770 -4.402 5.998", "N 4.327 -2.936 6.851", "Ta 5.768 -5.871 8.526", "N 4.327 -4.416 9.400", "Ta 5.818 -7.277 11.075", "N 4.327 -5.872 11.955", "Ta 8.663 -1.468 0.859", "N 7.212 0.000 1.747", "Ta 8.655 -2.931 3.455", "N 7.212 -1.468 4.301", "Ta 8.654 -4.406 5.996", "N 7.208 -2.936 6.849", "Ta 8.657 -5.871 8.547", "N 7.212 -4.404 9.383", "Ta 8.605 -7.402 11.075", "N 7.215 -5.872 11.992", "Cl -1.442 -5.872 12.016"]}}, "guest_on_a_face_r2SCAN": {"face": "upper", "height_over_the_host's_outermost_atom_ang": 0.83, "neighbours_ang": "4 Ta at 2.608, 2 N at 3.011, 2 N at 3.051", "bader_charge_e": -0.67, "work_function_eV": {"upper_face": 3.48, "lower_face": 3.76}, "starts_on_the_coarser_mesh": [{"start": "one of the search's", "ended": "as the one given"}, {"start": "one of the search's", "energy_eV": 0.41, "face": "lower", "height_over_the_host's_outermost_atom_ang": 1.34, "neighbours_ang": "4 Ta at 2.774, 2 N at 3.198, 2 N at 3.226"}], "structure": {"cell_ang": [[0.0, -5.872, 0.0], [5.769, -2.936, 0.0], [0.0, 0.0, 23.5]], "atoms_ang": ["Ta 1.444 -1.469 6.434", "N 0.001 -0.001 5.945", "Ta 0.002 -2.937 8.783", "N -1.440 -1.469 9.660", "Ta 0.002 -4.405 11.335", "N -1.440 -2.937 12.183", "Ta -0.003 -5.873 13.887", "N -1.440 -4.419 14.751", "Ta 0.049 -7.410 16.426", "Ta 4.329 -1.469 6.434", "N 2.887 -0.001 5.944", "Ta 2.886 -2.937 8.782", "N 1.444 -1.469 9.658", "Ta 2.886 -4.405 11.335", "N 1.444 -2.937 12.183", "Ta 2.891 -5.873 13.875", "N 1.444 -4.405 14.702", "Ta 2.839 -7.273 16.426", "N 1.447 -5.873 17.063", "Ta 7.213 -1.469 6.434", "N 5.770 -0.001 5.944", "Ta 5.771 -2.937 8.782", "N 4.329 -1.470 9.660", "Ta 5.771 -4.405 11.335", "N 4.329 -2.937 12.183", "Ta 5.767 -5.873 13.875", "N 4.329 -4.392 14.751", "Ta 5.818 -7.273 16.426", "N 4.329 -5.873 17.087", "Ta 10.098 -1.469 6.434", "N 8.656 -0.001 5.945", "Ta 8.655 -2.937 8.783", "N 7.213 -1.469 9.658", "Ta 8.656 -4.405 11.335", "N 7.213 -2.937 12.183", "Ta 8.660 -5.873 13.887", "N 7.213 -4.405 14.702", "Ta 8.609 -7.410 16.426", "N 7.210 -5.873 17.063", "Cl -1.440 -5.873 17.917"]}}, "clean_slab_r2SCAN": {"work_function_eV": {"upper_face": 5.45, "lower_face": 3.86}, "largest_move_from_the_crystal's_sites_ang": 1.84}, "rigid_opening_with_guests_r2SCAN": {"columns": ["opening_ang", "energy_J_per_m2", "traction_GPa"], "rows": ["0 | 0.0 | 0.11", "0.25 | 0.601 | 41.3", "0.45 | 1.543 | 50.3", "0.65 | 2.527 | 46.8", "0.9 | 3.56 | 33.4", "1.4 | 4.348 | 3.7", "2.2 | 4.39 | 0.32", "apart | 4.493 | –"]}, "rigid_opening_clean_r2SCAN": {"columns": ["opening_ang", "energy_J_per_m2", "traction_GPa", "largest_moment_muB"], "rows": ["0 | 0.0 | 0.01 | –", "0.25 | 0.727 | 50.0 | –", "0.45 | 1.879 | 62.3 | –", "0.51 | 2.256 | 62.9 | –", "0.65 | 3.128 | 60.9 | –", "0.9 | 4.535 | 50.7 | –", "1.4 | 6.119 | 12.6 | 0.72", "2.2 | 6.695 | 3.99 | 0.78", "apart | 6.938 | – | 0.2"]}, "notes_on_the_results": {"doubts": ["From either of two starts, a single point for PBEsol's value kept under half the moments of the state that it repeats, so it may be another magnetic state's.", "From either of two starts, a single point for RPBE's value kept under half the moments of the state that it repeats, so it may be another magnetic state's.", "r²SCAN gave the host's atoms at the faces moments of up to 0.2 μB, though the crystal isn't a magnet. It tends to overstate metals' magnetism.", "Even in the plane's own cell, the clean faces are a reconstruction that the search found, and which may need heat to form. Relaxed as they were cut, their work without spin is 1.98 J/m², or 48%, higher."]}, "run_times": ["r²SCAN relaxation of the crystal, in VASP (2 atoms): 229 s on 16 vCPUs (AMD EPYC).", "a search of cuts and their faces on the learned potential PET-MAD (10 atoms): 109 s on 16 vCPUs (AMD EPYC).", "r²SCAN relaxation of a slab, in VASP, 2 runs (10 atoms): 263 to 290 s each on 16 vCPUs (AMD EPYC).", "r²SCAN trial of moments, in VASP (10 atoms): 219 s on 16 vCPUs (AMD EPYC).", "r²SCAN relaxation of a slab, from a shake, in VASP (10 atoms): 478 s on 16 vCPUs (AMD EPYC).", "a search of faces in a wider cell on the learned potential PET-MAD (40 atoms): 562 s on 16 vCPUs (AMD EPYC).", "r²SCAN relaxation of a slab, in VASP, 3 runs (40 atoms): 622 to 1,750 s each on 32 vCPUs (AMD EPYC).", "r²SCAN trial of moments, in VASP (40 atoms): 1,871 s on 32 vCPUs (Intel Xeon).", "r²SCAN relaxation of a slab, from a shake, in VASP (40 atoms): 2,639 s on 32 vCPUs (AMD EPYC).", "a search of a guest's sites on the learned potential PET-MAD (40 atoms): 98 s on 16 vCPUs (AMD EPYC).", "r²SCAN single point of the closed cell, in VASP, 3 runs (40 atoms): 424 to 2,419 s each on 32 vCPUs (AMD EPYC).", "r²SCAN single point of a slab, in VASP, 4 runs (40 atoms): 1,265 to 6,333 s each on 32 vCPUs (AMD EPYC).", "r²SCAN single point of a partly opened cut, in VASP, 13 runs (40 atoms): 718 to 4,632 s each on 32 vCPUs (AMD EPYC, Intel Xeon).", "PBEsol relaxation of the crystal, in VASP (2 atoms): 56 s on 16 vCPUs (AMD EPYC).", "PBEsol single point of the closed cell, in VASP, 2 runs (40 atoms): 439 to 699 s each on 32 vCPUs (AMD EPYC, Intel Xeon).", "PBEsol single point of a slab, in VASP, 5 runs (40 atoms): 795 to 2,892 s each on 32 vCPUs (AMD EPYC).", "PBEsol single point of a partly opened cut, in VASP, 2 runs (40 atoms): 880 to 984 s each on 32 vCPUs (AMD EPYC).", "RPBE relaxation of the crystal, in VASP (2 atoms): 53 s on 16 vCPUs (AMD EPYC).", "RPBE single point of the closed cell, in VASP, 2 runs (40 atoms): 761 to 917 s each on 32 vCPUs (AMD EPYC, Intel Xeon).", "RPBE single point of a slab, in VASP, 5 runs (40 atoms): 1,080 to 4,256 s each on 32 vCPUs (AMD EPYC, Intel Xeon).", "RPBE single point of a partly opened cut, in VASP, 2 runs (40 atoms): 906 to 992 s each on 32 vCPUs (AMD EPYC, Intel Xeon).", "r²SCAN+rVV10 single point of the closed cell, in VASP, 2 runs (40 atoms): 755 to 1,363 s each on 32 vCPUs (AMD EPYC).", "r²SCAN+rVV10 single point of a slab, in VASP, 4 runs (40 atoms): 2,090 to 3,466 s each on 32 vCPUs (AMD EPYC, Intel Xeon).", "r²SCAN+rVV10 single point of a partly opened cut, in VASP, 2 runs (40 atoms): 965 to 1,014 s each on 32 vCPUs (Intel Xeon).", "r²SCAN relaxation of the crystal with its guest, in VASP (40 atoms): 864 s on 32 vCPUs (Intel Xeon)."]}